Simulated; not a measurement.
{"formula": "Sc2AsS", "space_group": "P6_3/mmc", "property": "orbital make-up of the electronic states", "method": {"name": "r²SCAN, with Löwdin's projections of the states", "program": "our DFT code", "known_error": "In our tests on 61 crystals, our DFT code and VASP agreed within 0.05 eV on a centre and 1 point on a share nine times in ten, but another choice of orbitals often changes a share by 10 to 60% of itself, and typically moves a centre by 0.1 eV, or by 0.3 for an early metal's d and 0.7 for a metal's p."}, "notes": ["Our DFT code projects the states on free atoms' orbitals, made orthogonal by Löwdin's method, and our own script averages over energy, so counts and shares are approximate.", "A shell's centre is the mean energy of the middle 80% of its filled states, over all its element's atoms, and its marks are the means around their 10% and 90% points. Its count includes its share of the bonds, so a formally empty shell has one too.", "Energies are from the Fermi level, and states are counted down to −17 eV. A shell may have gaps between its marks, so its centre is a mean and needn't be a level. Weight in a distant band can pull a mark far out, and the centre too.", "Densities of states are of both spins, and are converged to about 5%, except beside narrow peaks and in dips. Those at the Fermi level are averaged over about 0.1 eV, so beside a steep edge they take in its tail.", "The rest of the states lies in shells that aren't named, such as most elements' outer s, or in no orbital, as between the atoms. Most metals' empty p shells aren't projected on, so their neighbours' counts and shares take in part of that weight.", "The d shell of Sc is wide enough to take in part of the neighbours' states, so its weight in the filled states and at the Fermi level can be too high."], "values": {"filled_shells": {"Sc 3d": {"electrons_per_atom": 1.9, "centre_eV": -3.16, "lower_mark_eV": null, "upper_mark_eV": -0.2}, "As 4s": {"electrons_per_atom": 1.6, "centre_eV": -11.56, "lower_mark_eV": -12.1, "upper_mark_eV": -10.7}, "As 4p": {"electrons_per_atom": 4.1, "centre_eV": -3.39, "lower_mark_eV": -5.2, "upper_mark_eV": -2.2}, "S 3p": {"electrons_per_atom": 4.8, "centre_eV": -4.89, "lower_mark_eV": -6.0, "upper_mark_eV": -3.6}}, "states_at_the_fermi_level_per_eV_per_atom": 0.47, "mean_states_per_eV_per_atom_in_ranges_from_the_fermi_level": {"−1.5 to 0 eV": 0.17, "−0.3 to 0 eV": 0.44, "0 to 0.3 eV": 0.44, "0 to 1.5 eV": 0.69}, "shares_at_the_fermi_level_percent": {"Sc 3d": 89, "As 4p": 3, "S 3p": 2, "the rest": 6}, "states_at_the_fermi_level_per_eV_per_atom_of_its_element": {"Sc 3d": 0.83, "As 4s": 0.002, "As 4p": 0.055, "S 3p": 0.046}}, "structure": {"cell": {"a": 3.759, "c": 12.689}, "sites": [["Sc", "4f", "1/3", "2/3", 0.6207], ["As", "2a", 0, 0, 0], ["S", "2c", "1/3", "2/3", 0.25]], "relaxed_in": "r²SCAN", "starting_structure": "a guess, made by putting other elements into a known structure and scaling its cell"}, "ground_state": {"method": "r²SCAN", "program": "our DFT code", "energy_above_hull_meV_per_atom": 35, "magnetic_order": "none"}, "notes_on_the_results": {"notes": ["Part of Sc 3d lies far down, among the s bands, which pull its lower mark down to −8.5 eV, so that isn't given as a value.", "Within 1.5 eV of the Fermi level the density of states, per eV and atom and averaged over about 0.1 eV, is highest (1.29) at +1.40 eV. Within 1.5 eV of the Fermi level it is lowest (0.011) at −1.15 eV.", "The remaining notes are on the crystal's structure and ground state.", "Another structure of this formula, one built by analogy with a form of Y₂AsS, in space group R-3m, lies 28 meV per atom below the crystal."]}, "run_times": {"this_property": ["Our DFT code, r²SCAN single point with density of states (8 atoms, 363 k-points, 2,400-point k-mesh for the density of states): 33 s on 4 vCPUs (AMD EPYC)."]}}